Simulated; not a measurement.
{"series": "Adsorption of the compounds MCl4 on bare amorphous InGaZnO₄", "what_changes": "the central atom M", "about": "These values are gathered from the members' own records, and the series may have further members that aren't given here. A pair of members is compared in the methods that have both. The methods disagree on it if two put it in opposite orders, each by more than any stated margin, and it's otherwise too close to tell if one is within that margin. Signs are counted likewise. A percentage is null where the mean size is within the margin. Agreement between methods doesn't show that they're right.", "quantities": [{"quantity": "adsorption energy, in eV", "methods_and_checks": ["Plane-wave PAW DFT, with one adsorbate in a periodic slab's cell. A learned potential proposed the poses, r²SCAN+rVV10 relaxed the best, and the other functionals took its lowest structure, which they relaxed again on metals and left as it was elsewhere, so another form may be lower in them. Each value is for the lowest structure found in which the adsorbate stays whole, counted from the clean slab and the free adsorbate, and is negative for binding. A member that reacted in every start, or in effect in its lowest structure, is missing. Reactions weren't searched for and no barrier was calculated, so a member with no remark on a lower product may be only metastable too. Members can also differ in their cell, as each one's coverage shows, and unlike surfaces in their slab's thickness and in how fully they're ended."], "members": [{"member": "SiCl4", "note": "0.9 per nm²; Si bonded to the surface's O at 1.74 Å, reaching below the outermost atoms; the search also met a lower product of a reaction, at -3.12 eV in r²SCAN+rVV10; its class is unchecked against measurements", "r²SCAN+rVV10": -1.37, "rev-vdW-DF2": -1.0, "RPBE-D3": -0.84, "HSE06-D3": -1.5, "ωB97M-V": -1.42}, {"member": "TiCl4", "note": "0.9 per nm²; Ti bonded to the surface's O at 1.86 Å; its class is unchecked against measurements", "r²SCAN+rVV10": -3.18, "rev-vdW-DF2": -2.57, "RPBE-D3": -2.28, "HSE06-D3": -3.26, "ωB97M-V": -3.26}, {"member": "ZrCl4", "note": "0.9 per nm²; Zr bonded to the surface's O at 2.01 Å; its class is unchecked against measurements", "r²SCAN+rVV10": -3.76, "rev-vdW-DF2": -3.14, "RPBE-D3": -2.79, "HSE06-D3": -3.85, "ωB97M-V": -3.93}, {"member": "HfCl4", "note": "0.9 per nm²; Hf bonded to the surface's O at 2.00 Å; its class is unchecked against measurements", "r²SCAN+rVV10": -3.81, "rev-vdW-DF2": -3.17, "RPBE-D3": -2.77, "HSE06-D3": -3.87, "ωB97M-V": -3.97}], "agreement": {"margin": 0.05, "all methods": {"on_each_member's_sign": {"agree": 4, "disagree": 0}, "on_each_pair's_order": {"agree": 5, "disagree": 0, "too_close_to_tell": 1}}, "rev-vdW-DF2 against r²SCAN+rVV10": {"on_each_member's_sign": {"agree": 4, "disagree": 0}, "on_each_pair's_order": {"agree": 5, "disagree": 0, "too_close_to_tell": 1}, "mean_difference": 0.56, "mean_absolute_difference_as_percent_of_the_mean_size": 18.5, "mean_absolute_difference_in_changes_between_members_as_percent_of_their_mean_size": 10.4}, "RPBE-D3 against r²SCAN+rVV10": {"on_each_member's_sign": {"agree": 4, "disagree": 0}, "on_each_pair's_order": {"agree": 5, "disagree": 0, "too_close_to_tell": 1}, "mean_difference": 0.86, "mean_absolute_difference_as_percent_of_the_mean_size": 28.4, "mean_absolute_difference_in_changes_between_members_as_percent_of_their_mean_size": 20.3}, "HSE06-D3 against r²SCAN+rVV10": {"on_each_member's_sign": {"agree": 4, "disagree": 0}, "on_each_pair's_order": {"agree": 5, "disagree": 0, "too_close_to_tell": 1}, "mean_difference": -0.09, "mean_absolute_difference_as_percent_of_the_mean_size": 3.0, "mean_absolute_difference_in_changes_between_members_as_percent_of_their_mean_size": 2.8}, "ωB97M-V against r²SCAN+rVV10": {"on_each_member's_sign": {"agree": 4, "disagree": 0}, "on_each_pair's_order": {"agree": 5, "disagree": 0, "too_close_to_tell": 1}, "mean_difference": -0.115, "mean_absolute_difference_as_percent_of_the_mean_size": 3.8, "mean_absolute_difference_in_changes_between_members_as_percent_of_their_mean_size": 5.6}}}]}